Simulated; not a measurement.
{"formula": "BaBiAs", "space_group": "P2_1/m", "property": "plasma frequency and Fermi velocity", "method": {"name": "r²SCAN+rVV10", "program": "The DFT code and BoltzTraP2 26.3.1", "known_error": "In our tests on 28 metals, its plasma frequencies missed the measured ones by 13% in the median and were mostly too high, most of all in the magnets Fe and FeSn, at 1.7 and 2.6 times the measured."}, "notes": ["BoltzTraP2 interpolated the bands from 6013 irreducible k-points. The sums over the Fermi surface are at 300 K, without spin–orbit coupling. The plasma frequency is Drude's, unscreened. All electrons are taken to have one mean free path λ, which isn't calculated. Correlations that make electrons heavier are left out."], "structure": {"cell": {"a": 4.652, "b": 4.438, "c": 10.034, "beta": 102.46}, "sites": [["Ba", "2e", 0.0913, 0.25, 0.1942], ["Bi", "2e", 0.7194, 0.25, 0.4916], ["As", "2e", 0.471, 0.25, 0.936]], "relaxed_in": "r²SCAN+rVV10", "starting_structure": "a guess, made by putting other elements into another crystal's structure, and relaxing or resizing it with learned potentials"}, "values": {"plasma_frequency_eV": 3.19, "rms_fermi_velocity_1e5_m_per_s": 5.94, "resistivity_times_mean_free_path_1e-16_ohm_m2": 33.9, "lowest_plasma_frequency_eV": 0.83, "highest_plasma_frequency_eV": 4.53, "resistivity_times_mean_free_path_along_best_axis_1e-16_ohm_m2": 19.3, "resistivity_times_mean_free_path_along_worst_axis_1e-16_ohm_m2": 243}, "ground_state": {"method": "r²SCAN+rVV10", "program": "dft", "energy_above_hull_meV_per_atom": 1, "magnetic_order": "none"}, "notes_on_the_results": {"notes": ["The plasma frequency is 4.53 eV along b, 3.07 along a and 0.83 normal to the ab plane, with a root mean square of 3.19. On their own k-mesh, these sums have 0.37 states per eV and atom at the Fermi level.", "The resistivity times λ is 19.3 × 10⁻¹⁶ Ω m² along b, 30.8 along a and 243 normal to the ab plane, with a harmonic mean of 33.9."]}, "run_times": {"this_property": ["r²SCAN+rVV10 single point with band energies, 9 runs (6 atoms, 252 k-points): from 9 s (bands at 320 k-points) to 59 s (bands at 3,006 k-points) on 16 vCPUs, summing to 3.5 min.", "BoltzTraP2, band interpolation and Boltzmann transport, 4 runs (6 atoms): from 3 s (3 bands, 299 irreducible k-points) to 22 s (4 bands, 2,159 irreducible k-points) on 4 vCPUs (AMD EPYC), summing to 35 s.", "BoltzTraP2, band interpolation and Boltzmann transport (6 atoms, 4 bands, 6,013 irreducible k-points): 99 s on 32 vCPUs (Intel Xeon).", "r²SCAN+rVV10 single point with band energies (6 atoms, 252 k-points, bands at 320 k-points): 14 s on 16 vCPUs (AMD EPYC).", "Together these used 1.9 vCPU-hours."]}}